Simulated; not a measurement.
{"formula": "Y2Zn2In3", "space_group": "Cmcm", "property": "Bader charges", "method": {"name": "r²SCAN, with Bader's analysis of the density", "program": "our DFT code", "known_error": "In our tests on over 100 crystals, our DFT code's and VASP's mean charges of an element differed by 0.01 e in the median, and by about 0.3 e at most, in perchlorates, where our DFT code's match a calculation with all the electrons."}, "notes": ["Sites are numbered by element in the order of the structure's list, and are given only where an element's atoms differ by 0.05 e or more.", "A Bader charge is not an oxidation state: in a salt it's usually smaller, and in an alloy it also counts how the atoms share the space.", "Our own script averages the atoms' charges, and gives any maximum of the density on a bond between two like atoms of a non-metal or metalloid to those atoms.", "Electrons between the atoms, as in an electride, count as an atom's unless the density has a maximum there."], "values": {"mean_charges_e": {"Y": 1.59, "Zn": -0.3, "In": -0.86}, "charges_of_unlike_sites_e": {"In1": -0.54, "In2": -1.03}, "mean_basin_volumes_Å3": {"Y": 18.2, "Zn": 19.0, "In": 29.1}}, "structure": {"cell": {"a": 4.518, "b": 19.822, "c": 7.219}, "sites": [["Y", "4c", 0, 0.0449, 0.25], ["Y", "4c", 0, 0.8401, 0.25], ["Zn", "8f", 0, 0.3092, 0.5609], ["In", "4c", 0, 0.2209, 0.25], ["In", "8f", 0, 0.4339, 0.0586]], "relaxed_in": "r²SCAN", "starting_structure": "a guess, made by putting other elements into a known structure and scaling its cell"}, "ground_state": {"method": "r²SCAN", "program": "our DFT code", "energy_above_hull_meV_per_atom": 82, "magnetic_order": "none"}, "run_times": {"this_property": ["Our DFT code, r²SCAN single point with Bader charges (14 atoms, 288 k-points): 13 s on 16 vCPUs (AMD EPYC)."]}}